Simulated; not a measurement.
{"series": "Slip in wurtzite GaN", "what_changes": "the fault or slip", "about": "These values are gathered from the members' own records, and the series may have further members that aren't given here. A pair of members is compared in the methods that have both. The methods disagree on it if two put it in opposite orders, each by more than any stated margin, and it's otherwise too close to tell if one is within that margin. Signs are counted likewise. A percentage is null where the mean size is within the margin. Agreement between methods doesn't show that they're right.", "quantities": [{"quantity": "the highest energy on the straight path, in mJ/m²", "methods_and_checks": ["r²SCAN relaxed a member in the DFT code, with plane waves and PAW, and any other functional is a single point on that structure, scaled to its own volume but for HSE06 and TASK. The energy of slip hasn't been checked against measurements."], "members": [{"member": "slip by 1/3[-1 -1 2 3] on (1 1 -2 2)", "r2SCAN": 3331.0, "HSE06": 3375.0, "PBEsol": 3202.0, "LDA": 3410.0}, {"member": "slip by 1/3[-1 2 -1 0] on (1 0 -1 0)", "r2SCAN": 2539.0, "HSE06": 2599.0, "PBEsol": 2369.0, "LDA": 2503.0}, {"member": "slip by 1/3[-1 2 -1 0] on (1 0 -1 0), between its closer planes", "r2SCAN": 3103.0, "HSE06": 3156.0, "PBEsol": 2998.0, "LDA": 3180.0}, {"member": "slip by 1/3[1 -1 0 0] on (0 0 0 1), in the glide set", "r2SCAN": 1913.0, "HSE06": 1946.0, "PBEsol": 1836.0, "LDA": 1952.0}, {"member": "slip by 1/3[2 -1 -1 0] on (0 0 0 1), in the shuffle set", "r2SCAN": 2556.0, "HSE06": 2624.0, "PBEsol": 2374.0, "LDA": 2503.0}, {"member": "slip by [0 0 0 1] on (1 0 -1 0)", "note": "A relaxation ended before it had converged. On the straight path the crystal came apart at 0.38 and 0.44 of the vector, so the energy there is that of two constrained faces, and no barrier to slip.", "r2SCAN": 4343.0, "HSE06": 4253.0, "PBEsol": 4166.0, "LDA": 4534.0}], "agreement": {"margin": 5.0, "all methods": {"on_each_member's_sign": {"agree": 6, "disagree": 0}, "on_each_pair's_order": {"agree": 14, "disagree": 0, "too_close_to_tell": 1}}, "HSE06 against r2SCAN": {"on_each_member's_sign": {"agree": 6, "disagree": 0}, "on_each_pair's_order": {"agree": 15, "disagree": 0}, "mean_difference": 28.0, "mean_absolute_difference_as_percent_of_the_mean_size": 2.0, "mean_absolute_difference_in_changes_between_members_as_percent_of_their_mean_size": 5.8}, "PBEsol against r2SCAN": {"on_each_member's_sign": {"agree": 6, "disagree": 0}, "on_each_pair's_order": {"agree": 14, "disagree": 0, "too_close_to_tell": 1}, "mean_difference": -140.0, "mean_absolute_difference_as_percent_of_the_mean_size": 4.7, "mean_absolute_difference_in_changes_between_members_as_percent_of_their_mean_size": 5.2}, "LDA against r2SCAN": {"on_each_member's_sign": {"agree": 6, "disagree": 0}, "on_each_pair's_order": {"agree": 14, "disagree": 0, "too_close_to_tell": 1}, "mean_difference": 49.5, "mean_absolute_difference_as_percent_of_the_mean_size": 2.7, "mean_absolute_difference_in_changes_between_members_as_percent_of_their_mean_size": 10.6}}}, {"quantity": "the highest energy on the path that relaxes sideways, in mJ/m²", "methods_and_checks": ["r²SCAN relaxed a member in the DFT code, with plane waves and PAW, and any other functional is a single point on that structure, scaled to its own volume but for HSE06 and TASK. The energy of slip hasn't been checked against measurements."], "members": [{"member": "slip by 1/3[-1 -1 2 3] on (1 1 -2 2)", "r2SCAN": 3246.0, "HSE06": 3275.0, "PBEsol": 3130.0, "LDA": 3344.0}, {"member": "slip by 1/3[-1 2 -1 0] on (1 0 -1 0), between its closer planes", "r2SCAN": 2734.0, "HSE06": 2765.0, "PBEsol": 2651.0, "LDA": 2825.0}, {"member": "slip by 1/3[2 -1 -1 0] on (0 0 0 1), in the shuffle set", "r2SCAN": 2438.0, "HSE06": 2512.0, "PBEsol": 2263.0, "LDA": 2382.0}], "agreement": {"margin": 5.0, "all methods": {"on_each_member's_sign": {"agree": 3, "disagree": 0}, "on_each_pair's_order": {"agree": 3, "disagree": 0}}, "HSE06 against r2SCAN": {"on_each_member's_sign": {"agree": 3, "disagree": 0}, "on_each_pair's_order": {"agree": 3, "disagree": 0}, "mean_difference": 44.7, "mean_absolute_difference_as_percent_of_the_mean_size": 1.6, "mean_absolute_difference_in_changes_between_members_as_percent_of_their_mean_size": 5.6}, "PBEsol against r2SCAN": {"on_each_member's_sign": {"agree": 3, "disagree": 0}, "on_each_pair's_order": {"agree": 3, "disagree": 0}, "mean_difference": -125.0, "mean_absolute_difference_as_percent_of_the_mean_size": 4.4, "mean_absolute_difference_in_changes_between_members_as_percent_of_their_mean_size": 11.4}, "LDA against r2SCAN": {"on_each_member's_sign": {"agree": 3, "disagree": 0}, "on_each_pair's_order": {"agree": 3, "disagree": 0}, "mean_difference": 44.3, "mean_absolute_difference_as_percent_of_the_mean_size": 2.9, "mean_absolute_difference_in_changes_between_members_as_percent_of_their_mean_size": 19.1}}}]}